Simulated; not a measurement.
{"formula": "La3CuIn3", "space_group": "C2/m", "property": "Bader charges", "method": {"name": "r²SCAN, with Bader's analysis of the density", "program": "our DFT code", "known_error": "In our tests on over 100 crystals, our DFT code's and VASP's mean charges of an element differed by 0.01 e in the median, and by about 0.3 e at most, in perchlorates, where our DFT code's match a calculation with all the electrons."}, "notes": ["Sites are numbered by element in the order of the structure's list, and are given only where an element's atoms differ by 0.05 e or more.", "A Bader charge is not an oxidation state: in a salt it's usually smaller, and in an alloy it also counts how the atoms share the space.", "Our own script averages the atoms' charges, and gives any maximum of the density on a bond between two like atoms of a non-metal or metalloid to those atoms.", "Electrons between the atoms, as in an electride, count as an atom's unless the density has a maximum there."], "values": {"mean_charges_e": {"La": 1.34, "Cu": -0.71, "In": -1.11}, "charges_of_unlike_sites_e": {"La1": 1.33, "La2": 1.31, "La3": 1.39, "In1": -0.69, "In2": -1.31, "In3": -1.32}, "mean_basin_volumes_Å3": {"La": 26.8, "Cu": 22.1, "In": 34.3}}, "structure": {"cell": {"a": 11.524, "b": 4.78, "c": 16.032, "beta": 111.57}, "sites": [["La", "4i", 0.0129, 0, 0.2656], ["La", "4i", 0.1774, 0, 0.5805], ["La", "4i", 0.3391, 0, 0.8896], ["Cu", "4i", 0.3563, 0, 0.1059], ["In", "4i", 0.0952, 0, 0.9563], ["In", "4i", 0.303, 0, 0.2612], ["In", "4i", 0.4618, 0, 0.5774]], "relaxed_in": "r²SCAN", "starting_structure": "a guess, made by putting other elements into a known structure and scaling its cell"}, "ground_state": {"method": "r²SCAN", "program": "our DFT code", "energy_above_hull_meV_per_atom": 46, "magnetic_order": "none"}, "run_times": {"this_property": ["Our DFT code, r²SCAN single point with Bader charges (14 atoms, 288 k-points): 76 s on 16 vCPUs (Intel Xeon)."]}}